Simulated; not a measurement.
{"property": "segregation of a dopant, solute or vacancy to a planar fault", "host": "Al3Sc", "host_structure": "L1₂", "fault": "superlattice intrinsic stacking fault on (1 1 1), with a shift of 1/3[-1 -1 2]", "guest": "Mn on a site of Sc", "series": ["Guests on sites of Sc at the superlattice intrinsic stacking fault on (1 1 1), with a shift of 1/3[-1 -1 2] in L1₂ Al3Sc"], "definition": "A segregation energy is that of the cell with the guest at a site, less that with it at the reference, 10.6 Å from the fault's middle. A negative one means that the fault binds the guest.", "method": "r²SCAN, with plane waves and PAW, in a fixed periodic cell of 120 sites, in which the faults lie 24 Å apart and the guest 10.0 Å from its images. The learned potential PET-MAD, which knows no charge, relaxed 15 starts, with the guest or its neighbours pushed off each site. r²SCAN relaxed every atom, from each ideal site and from a form off it, keeping each start's symmetry. The plane waves faded out smoothly about a cutoff of 480 eV, with Gaussian smearing of 0.2 eV, and energies are taken to zero width. It was relaxed on 3×3×1 k-points, and its energy is on 7×7×2. The DFT code's search for lower electronic states ran on each final structure, on the coarser mesh, and included magnetic ones. PBEsol and RPBE repeated the main sites as single points on r²SCAN's structures, at 360 and 360 eV. The structures were scaled by 0.996 for PBEsol and 1.013 for RPBE, which brings the pure host to that functional's own volume. There is no spin–orbit coupling, and no vibration or temperature. Neighbours are listed out to 3.53 Å, or to 1.22 times the nearest one's distance if that is more.", "known_errors": "These segregation energies haven't been checked against measurements. Wider or longer cells, or denser k-meshes, moved the energies of ten substitutional solutes in nonmagnetic elemental metals by 0.005 eV (5%) on average, and at most by 0.02. Larger cells weren't tried in compounds. A search with three times the starts and no symmetry changed one of 13 cases drawn at random, none of them an interstitial, by over 0.01 eV. That was Ni in TiN, by 0.06, which can leave its site in several directions. A metal's expansion is an estimate, corrected by the finer mesh's stress and a guessed stiffness, and can differ by 0.05 Å from its relaxed structure's.", "doubts": ["Some of these results are doubtful; see the notes after them."], "segregation_energy_on_the_site_nearest_the_fault's_middle_eV": {"r2SCAN": -0.182, "PBEsol": -0.179, "RPBE": -0.157}, "agreement": "The methods agree on the sign. They span 0.025, or 14% of their mean size.", "sites": [{"height_ang": 1.14, "segregation_energy_eV": {"r2SCAN": -0.182, "PBEsol": -0.179, "RPBE": -0.157}, "r2SCAN": {"without_the_guest": {"neighbours_ang": "9 Al at 2.891, 3 Al at 2.910", "bader_charge_e": 1.28}, "neighbours_ang": "3 Al at 2.772, 6 Al at 2.827, 3 Al at 2.884", "move_off_the_site_ang": 0.09, "bader_charge_e": 0.04, "moment_muB": 3.53, "segregation_on_the_coarser_mesh_eV": -0.184}}, {"height_ang": 3.5, "segregation_energy_eV": {"r2SCAN": -0.17, "PBEsol": -0.211, "RPBE": -0.184}, "r2SCAN": {"without_the_guest": {"neighbours_ang": "9 Al at 2.891, 3 Al at 2.919", "bader_charge_e": 1.26}, "neighbours_ang": "3 Al at 2.767, 6 Al at 2.831, 3 Al at 2.910", "move_off_the_site_ang": 0.11, "bader_charge_e": -0.02, "moment_muB": 3.44, "segregation_on_the_coarser_mesh_eV": -0.174}}, {"height_ang": 5.85, "segregation_energy_eV": {"r2SCAN": 0.001}, "r2SCAN": {"without_the_guest": {"neighbours_ang": "3 Al at 2.881, 6 Al at 2.890, 3 Al at 2.902", "bader_charge_e": 1.26}, "neighbours_ang": "3 Al at 2.824, 9 Al at 2.837", "move_off_the_site_ang": 0.01, "bader_charge_e": 0.08, "moment_muB": 3.52, "segregation_on_the_coarser_mesh_eV": 0.0}}, {"height_ang": 8.22, "segregation_energy_eV": {"r2SCAN": -0.027}, "r2SCAN": {"without_the_guest": {"neighbours_ang": "12 Al at 2.891", "bader_charge_e": 1.26}, "neighbours_ang": "3 Al at 2.827, 9 Al at 2.835", "move_off_the_site_ang": 0.0, "bader_charge_e": 0.06, "moment_muB": 3.48, "segregation_on_the_coarser_mesh_eV": -0.019}}, {"height_ang": 10.58, "role": "the reference", "stands_at_eV": 0.0, "r2SCAN": {"without_the_guest": {"neighbours_ang": "12 Al at 2.891", "bader_charge_e": 1.26}, "neighbours_ang": "4 Al at 2.831, 8 Al at 2.837", "move_off_the_site_ang": 0.0, "bader_charge_e": 0.07, "moment_muB": 3.49}}], "change_in_the_fault's_energy_for_each_percent_of_those_sites_mJ_per_m2": {"about": "It's an estimate for dilute guests spread at random, with no segregation. One part sums the energies on the 6 atomic planes of Sc nearest the fault, and is uncertain by about 0.9, from the reference alone. The other is from the fault's own stress, as each per cent changes the lattice by −0.032%, taken as alike along all axes.", "r2SCAN": -2.7, "its_parts": {"from_the_sites": -3.9, "from_the_lattice": 1.2}}, "relaxation_volume_at_the_reference_from_the_cell's_pressure_r2SCAN_ang3": -6.6, "clean_fault_r2SCAN": {"energy_mJ_per_m2": 224, "expansion_along_the_normal_ang": -0.08, "volume_for_each_site_ang3": 17.03}, "perfect_crystal_r2SCAN": {"space_group": "Pm-3m (221)", "unstrained_cell_to_which_the_indices_refer": {"a_ang": 4.087, "b_ang": 4.087, "c_ang": 4.087, "alpha": 90.0, "beta": 90.0, "gamma": 90.0}, "bulk_modulus_at_fixed_shape_and_sites_GPa": 94}, "structures_r2SCAN": {"about": "The atoms are those nearest the guest, in Å from it, with z along the fault's normal.", "cell_ang": [[8.669, -5.005, 0.0], [0.0, 10.01, 0.0], [-2.89, -1.668, 23.551]], "at_a_height_of_1.14_ang": ["Mn 0.000 0.000 0.000", "Al 1.413 -0.821 2.239", "Al -0.004 1.634 2.239", "Al -1.420 -0.820 2.236", "Al 2.824 -0.055 -0.065", "Al 1.364 2.474 -0.065", "Al 1.456 -2.422 -0.066", "Al -1.370 2.472 -0.066", "Al -1.461 -2.422 -0.065", "Al -2.828 -0.054 -0.065", "Al 1.436 -0.833 -2.358", "Al -0.003 1.660 -2.358", "Al -1.440 -0.831 -2.356", "Sc 2.914 1.682 2.277", "Sc -0.005 -3.373 2.275", "Sc -2.923 1.682 2.275", "Sc 2.934 1.694 -2.400", "Sc -0.002 -3.391 -2.399", "Sc -2.938 1.694 -2.399", "Sc -0.001 0.000 -4.758", "Al 4.219 -2.438 -0.067", "Al -0.002 4.873 -0.067", "Al -4.225 -2.439 -0.068", "Al 1.439 0.831 4.614", "Al -1.445 0.831 4.613", "Al -0.003 -1.667 4.613", "Al 4.224 -0.860 -2.397", "Al 1.367 4.088 -2.397", "Al -1.372 4.087 -2.398", "Al 2.853 -3.231 -2.398"], "at_the_reference": ["Mn 0.000 0.000 0.000", "Al -1.421 -0.820 2.306", "Al 1.417 0.818 -2.310", "Al 1.418 -0.819 2.309", "Al -0.001 1.638 2.309", "Al -0.002 -1.639 -2.313", "Al -1.420 0.818 -2.313", "Al 1.418 -2.456 -0.002", "Al -1.419 2.456 -0.002", "Al 2.837 -0.001 -0.002", "Al 1.417 2.457 -0.002", "Al -1.419 -2.458 -0.004", "Al -2.838 0.000 -0.004", "Sc 2.911 1.681 2.362", "Sc -0.002 -3.364 2.360", "Sc -2.914 1.680 2.360", "Sc 2.913 -1.683 -2.362", "Sc -0.001 3.364 -2.362", "Sc -2.915 -1.683 -2.364", "Al 1.442 0.832 4.699", "Al 2.878 -3.330 2.346", "Al -0.002 -1.667 4.700", "Al -1.444 4.157 2.346", "Al -1.444 0.832 4.700", "Al 4.320 0.830 -2.352", "Al 2.878 3.326 -2.352", "Al 1.440 -4.157 -2.352", "Al -2.880 3.326 -2.352", "Al -4.325 -0.830 2.347", "Al -2.881 -3.331 2.347"]}, "notes_on_the_results": {"doubts": ["The two farthest sites differ by 0.027 eV, or 15% of the largest energy near the fault, so the reference is that uncertain."]}, "run_times": ["r²SCAN relaxation of the perfect crystal, in the DFT code (4 atoms): 14 s on 8 vCPUs (AMD EPYC).", "a search of a boundary's structures on the learned potential PET-MAD (40 atoms): 38 s on 16 vCPUs (Intel Xeon).", "r²SCAN relaxation of a fault, with single points of it and of the perfect crystal, in the DFT code (40 atoms): 290 s on 16 vCPUs (AMD EPYC).", "a search of a guest's sites and forms on the learned potential PET-MAD (120 atoms): 45 s on 16 vCPUs (AMD EPYC).", "r²SCAN runs of the wide cell without a guest, in the DFT code, 2 runs (120 atoms): 57 to 127 s each on 16 vCPUs (AMD EPYC).", "r²SCAN relaxation and single point of a guest at one site, in the DFT code, 9 runs (120 atoms): 488 to 1,071 s each on 16 vCPUs (AMD EPYC, Intel Xeon, Intel Xeon 6975P-C).", "r²SCAN relaxation and single point of a guest at one site, in the DFT code (120 atoms): 1,082 s on 32 vCPUs (Intel Xeon).", "PBEsol search for the perfect crystal's volume, in the DFT code (4 atoms): 5 s on 8 vCPUs (AMD EPYC).", "PBEsol single points on r²SCAN's structures, in the DFT code, 3 runs (120 atoms): 249 to 338 s each on 16 vCPUs (AMD EPYC, Intel Xeon 6975P-C).", "RPBE search for the perfect crystal's volume, in the DFT code (4 atoms): 6 s on 8 vCPUs (AMD EPYC).", "RPBE single points on r²SCAN's structures, in the DFT code, 3 runs (120 atoms): 335 to 452 s each on 16 vCPUs (Intel Xeon, Intel Xeon 6975P-C, Intel Xeon Platinum 8488C)."]}